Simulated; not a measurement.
{"formula": "PbZr4(PO4)6", "space_group": "R-3", "property": "Bader charges", "method": {"name": "r²SCAN, with Bader's analysis of the density", "program": "our DFT code", "known_error": "In our tests on over 100 crystals, our DFT code's and VASP's mean charges of an element differed by 0.01 e in the median, and by about 0.3 e at most, in perchlorates, where our DFT code's match a calculation with all the electrons."}, "notes": ["A Bader charge is not an oxidation state: in a salt it's usually smaller, and in an alloy it also counts how the atoms share the space.", "Our own script averages the atoms' charges, and gives any maximum of the density on a bond between two like atoms of a non-metal or metalloid to those atoms.", "The values leave out spin–orbit coupling.", "The remaining notes are on the crystal's structure and ground state.", "The gap in r²SCAN is typically 20 to 30% too narrow, by our tests.", "With spin–orbit coupling a gap in r²SCAN is usually too narrow, so it needn't be nearer the real one than the gap without."], "values": {"mean_charges_e": {"Pb": 1.57, "Zr": 2.82, "P": 3.91, "O": -1.51}, "mean_basin_volumes_Å3": {"Pb": 24.1, "Zr": 10.1, "P": 2.8, "O": 16.9}}, "structure": {"cell": {"a": 8.753, "c": 23.51}, "sites": [["Pb", "3a", 0, 0, 0], ["Zr", "6c", 0, 0, 0.1498], ["Zr", "6c", 0, 0, 0.3558], ["P", "18f", 0.0076, 0.2898, 0.7476], ["O", "18f", 0.0003, 0.1817, 0.0888], ["O", "18f", 0.0059, 0.8101, 0.1973], ["O", "18f", 0.055, 0.2192, 0.4027], ["O", "18f", 0.064, 0.2175, 0.6976]], "relaxed_in": "r²SCAN", "starting_structure": "a guess, made by putting other elements into another crystal's structure, and relaxing or resizing it with learned potentials"}, "ground_state": {"method": "r²SCAN", "program": "our DFT code", "energy_above_hull_meV_per_atom": 0, "magnetic_order": "none"}, "notes_on_the_results": {"notes": ["The basins leave out 7% of the cell, where the density is under 0.001 electrons per bohr³."]}, "run_times": {"this_property": ["Our DFT code, r²SCAN single point with Bader charges (35 atoms, 98 k-points): 33 s on 16 vCPUs (Intel Xeon)."]}}